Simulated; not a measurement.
{"formula": "FrK2Sb", "space_group": "Fm-3m", "property": "orbital make-up of the electronic states", "method": {"name": "r²SCAN+rVV10, with Löwdin's projections of the states", "program": "our DFT code", "known_error": "In our tests on 61 crystals, our DFT code and VASP agreed within 0.05 eV on a centre and 1 point on a share nine times in ten, but another choice of orbitals often changes a share by 10 to 60% of itself, and typically moves a centre by 0.1 eV, or by 0.3 for an early metal's d and 0.7 for a metal's p."}, "notes": ["Our DFT code projects the states on free atoms' orbitals, made orthogonal by Löwdin's method, and our own script averages over energy, so counts and shares are approximate.", "A shell's centre is the mean energy of the middle 80% of its filled states, over all its element's atoms, and its marks are the means around their 10% and 90% points. Its count includes its share of the bonds, so a formally empty shell has one too.", "Energies are from the valence-band top, and states are counted down to −17 eV. A shell may have gaps between its marks, so its centre is a mean and needn't be a level. Weight in a distant band can pull a mark far out, and the centre too.", "The shares of the highest filled and the lowest empty state are means over any states that are degenerate with them. Those within 0.3 eV can differ, since a flatter band nearby can outweigh that state.", "These states are calculated without spin–orbit coupling, which would split Sb 5p.", "The remaining notes are on the crystal's structure and ground state.", "Nearly all the compounds of Fr from which the hull is built are copies of like elements' compounds, so a missing competing phase is likelier than usual.", "The gap in r²SCAN+rVV10 is typically 20 to 30% too narrow, by our tests.", "With spin–orbit coupling a gap in r²SCAN+rVV10 is usually too narrow, so it needn't be nearer the real one than the gap without."], "caution": "Some of these results are doubtful; see the notes after them.", "values": {"filled_shells": {"K 3p": {"electrons_per_atom": 6.0, "centre_eV": -14.95, "lower_mark_eV": -15.0, "upper_mark_eV": -14.9}, "Sb 5s": {"electrons_per_atom": 1.8, "centre_eV": -7.21, "lower_mark_eV": -7.4, "upper_mark_eV": -7.1}, "Sb 5p": {"electrons_per_atom": 4.8, "centre_eV": -0.42, "lower_mark_eV": -1.0, "upper_mark_eV": -0.1}}, "shares_within_0.3_eV_of_the_valence_band_top_percent": {"Sb 5p": 89, "the rest": 11}, "shares_within_0.3_eV_of_the_conduction_band_bottom_percent": {"Sb 5s": 26, "Sb 5p": 8, "the rest": 65}, "shares_of_the_highest_filled_state_percent": {"Sb 5p": 94, "the rest": 6}, "shares_of_the_lowest_empty_state_percent": {"Sb 5s": 30, "the rest": 70}}, "structure": {"cell": {"a": 8.627}, "sites": [["Fr", "4a", 0, 0, 0], ["K", "8c", 0.25, 0.25, 0.25], ["Sb", "4b", 0.5, 0.5, 0.5]], "relaxed_in": "r²SCAN+rVV10", "starting_structure": "a guess, made by putting other elements into another crystal's structure, with its cell estimated from like compounds, by learned potentials and a fit to DFT's volumes"}, "ground_state": {"method": "r²SCAN+rVV10", "program": "our DFT code", "energy_above_hull_meV_per_atom": 0, "magnetic_order": "none"}, "notes_on_the_results": {"notes": ["The highest energy at which K 3p holds most of the states is −14.89 eV, and the next band begins 5.75 eV above that.", "The rest of the states lies in shells that aren't named, such as most elements' outer s, or in no orbital, as between the atoms. At the conduction-band bottom it is so large that the named shells are a poor description. Most metals' empty p shells aren't projected on, so their neighbours' counts and shares take in part of that weight."]}, "run_times": {"this_property": ["Our DFT code, r²SCAN+rVV10 single point with density of states (4 atoms, 5×5×5 k-mesh, 11×11×11 k-mesh for the density of states): 23 s on 4 vCPUs (Intel Xeon)."]}}